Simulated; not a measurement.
{"property": "how strain changes a point defect's energies", "host": "zircon-type HfSiO4", "formula": "HfSiO4", "defect": "Al on a site of Si paired with N on a site of O", "symbol": "Al_Si–N_O", "method": "Plane-wave PAW DFT, in a supercell of 180 sites with one k-point away from Γ, Gaussian smearing of 0.01 eV and no symmetry, at 0 K and without vibrations, dispersion or spin–orbit coupling. Each charge starts from its own lowest site, structure and spin, which a search of many sites, rebonded shapes and random moves had found in r²SCAN and HSE06, without strain and with an older build. HSE06 relaxed the atoms to 0.005 eV/Å without strain, and to 0.01 at each strain of the series. DD-r²SCAN and r²SCAN each moved the atoms again, without strain. Each method has its own lattice and elastic constants, and its cutoff's middle is 510 eV in HSE06, 570 eV in DD-r²SCAN and 570 eV in r²SCAN. DD-r²SCAN is a dielectric-dependent global hybrid on r²SCAN, whose 26.9% of exact exchange is the inverse of r²SCAN's optical permittivity. Each relaxed cell was searched for lower electronic states, with an open shell's net spin held. A strained one starts from the unstrained structure and magnetic order, so another form may come lower under strain. Dipoles come from the stress less the perfect supercell's, averaged over the defect's own symmetry. Charged formation energies have Kumagai and Oba's correction, with r²SCAN's static permittivity and its slope in the strain. Their dipoles take the band edge's own slope, in place of the program's estimated offset.", "known_error": "Against measurements, and as a share of their mean size, HSE06 missed the volumes of 12 dopants in Si, Ge, GaAs and diamond by 20% on average, the pressure shifts of 16 levels in Si, Ge, GaAs and InP by 19%, and the traceless dipoles of 6 defects in Si and diamond by 26%, with every clear sign right. Most of those levels' shifts are largely the band's own. No other host was checked, and so no oxide or nitride.", "definitions": "Strain and stress are positive in tension. The conventional cell's a lies along x and its b in the plane of x and y, and tensors are listed as xx, yy, zz, yz, xz and xy. The elastic dipole is minus the formation energy's slope in the strain, with the atoms' chemical potentials fixed. The relaxation volume is that energy's slope in the pressure, where 1 Å³ is 6.24 meV/GPa. It's the crystal's change of volume at a fixed number of sites. An atom's listed neighbours are only its nearest, and may leave out bonds that are over about a tenth longer. A charged defect's values depend on where its electrons go, and have the Fermi level tied to the valence band's top unless they name the conduction band. Where a strain splits either edge, dipoles and slopes take its mean, while the series takes the highest valence state and the lowest conduction one. Under biaxial strain the crystal is a film on the named plane with a free face, and under uniaxial stress a bar along the named direction with free sides, both by linear elasticity. Slopes are for the printed orientation under each equivalent plane or direction. The series takes at each sign the one that lowers the energy most, as if the defect could turn. The values hold only for the printed form and its copies under the host's symmetry. Any form on an unlike site or along an unlike bond wasn't strained, though it can lie close in energy and have slopes of the other sign.", "notes": ["By the search it can also take the charge -2, -1, +2, +4 and +6, at which it wasn't strained.", "All the methods share a supercell and k-point that needn't have the host's symmetry. Where an unpaired electron has nearly equal orbitals to choose from, that can pick one or turn the dipole."], "host_crystal": {"space_group": "I4_1/amd", "a_b_c_Å": {"HSE06": [6.591, 6.591, 5.958], "DD-r²SCAN": [6.552, 6.552, 5.937], "r²SCAN": [6.581, 6.581, 5.971]}, "volume_per_atom_Å3": {"HSE06": 10.78, "DD-r²SCAN": 10.62, "r²SCAN": 10.78}, "bulk_modulus_GPa": {"HSE06": 231, "DD-r²SCAN": 248, "r²SCAN": 235}, "elastic_constants_in_HSE06_GPa": {"C11": 438, "C12": 66, "C13": 155, "C33": 507, "C44": 116, "C66": 53}, "band_gap_eV": {"HSE06": 7.24, "DD-r²SCAN": 8.67, "r²SCAN": 5.99}, "gap_under_pressure_meV_per_GPa": {"HSE06": 24.6, "DD-r²SCAN": 24.3, "r²SCAN": 24.8}, "dipole_to_add_per_unit_charge_for_the_conduction_band_in_HSE06_eV": [5.8, 5.8, 5.3, 0.0, 0.0, 0.0]}, "states": [{"charge": 3, "net_spin_μB": 1, "structure_in_HSE06": {"point_group_within_0.04_Å": "1", "in_words": "One N lies between the sites, with 1 O at 1.15 Å. One Al lies between the sites, with 4 O at 1.70 to 1.81 Å. A site of Si, which in the perfect crystal has 4 neighbours at a mean 1.62 Å, is empty, with 1 O at 1.47 Å and 2 O at 1.71 to 1.81 Å from its middle. A site of O, which in the perfect crystal has 3 neighbours at a mean 2.00 Å, is empty, with 2 Hf at 2.30 to 2.41 Å from its middle. The host's other largest moves are O by 0.44 Å and O by 0.31 Å. The largest moments, in μB, are 0.63 on N and 0.25 on O.", "nearest_atoms_Å": ["Al -1.16 -1.45 -0.30", "N 0.88 0.64 -0.17", "O 1.32 0.14 -1.10", "O -1.18 -0.30 -1.55", "O 0.05 -1.40 0.92", "O -2.90 -1.41 0.18", "O -1.06 -3.20 -0.76", "Hf 0.12 3.28 1.18", "Hf 0.14 -0.32 2.78"]}, "Bader_charges_and_volumes_in_HSE06": "N +0.50 e and 10.9 Å³; Al +2.56 e and 3.4 Å³; the perfect host's Hf +2.85 e and 9.4 Å³; the perfect host's O -1.54 e and 13.1 Å³; the perfect host's Si +3.30 e and 2.8 Å³", "elastic_dipole_eV": {"HSE06": [15.1, 9.9, 9.4, -6.1, 7.1, -1.0], "DD-r²SCAN": [15.4, 10.2, 8.8, -6.5, 7.4, -1.1], "r²SCAN": [14.5, 9.1, 8.3, -6.1, 7.1, -1.1]}, "relaxation_volume_Å3": {"HSE06": 8.2, "DD-r²SCAN": 7.7, "r²SCAN": 7.5}, "relaxation_volume_with_the_Fermi_level_at_the_conduction_band_Å3": {"HSE06": 20.0, "DD-r²SCAN": 19.3, "r²SCAN": 19.4}, "slopes_of_the_formation_energy": {"meV_per_%_of_biaxial_strain": {"(0 0 1)": {"HSE06": -192, "DD-r²SCAN": -202, "r²SCAN": -184}}, "meV_per_%_of_strain_under_uniaxial_stress": {"[1 0 0]": {"HSE06": -119, "DD-r²SCAN": -123, "r²SCAN": -116}, "[0 1 0]": {"HSE06": -64, "DD-r²SCAN": -68, "r²SCAN": -59}}}}], "agreement_of_the_methods": "Each of the defect's volumes and slopes has 3 methods. Of the 5 that aren't close to zero, they agree on every sign, and their range is a median 8% of the largest size.", "series_in_HSE06": {"hydrostatic_pressure": {"volume_change_%": [-1.5, 0.0, 1.5], "pressure_GPa": [3.61, 0.0, -3.33], "band_gap_eV": [7.323, 7.238, 7.152], "charge_+3": {"change_in_formation_energy_meV": [175, 0, -182], "the_same_at_the_conduction_band_meV": [429, 0, -441], "mean_distance_from_N_to_its_1_nearest_O_Å": [1.146, 1.146, 1.146], "mean_distance_from_Al_to_its_4_nearest_O_Å": [1.751, 1.755, 1.76]}}, "biaxial_strain_on_(0 0 1)": {"strain_%": [-2.0, -1.0, 0.0, 1.0, 2.0], "stress_GPa": [-9.11, -4.33, 0.0, 3.88, 7.31], "volume_change_per_unit_strain": 1.39, "band_gap_eV": [7.374, 7.32, 7.238, 7.15, 7.062], "rise_of_the_valence_top_beyond_its_mean_slope_meV": [-2, 1, 0, 5, 11], "charge_+3": {"change_in_formation_energy_meV": [353, 193, 0, -186, -378], "the_same_at_the_conduction_band_meV": [760, 438, 0, -452, -907], "mean_distance_from_N_to_its_1_nearest_O_Å": [1.147, 1.147, 1.146, 1.145, 1.144], "mean_distance_from_Al_to_its_4_nearest_O_Å": [1.748, 1.752, 1.755, 1.759, 1.762]}}, "uniaxial_stress_along_[1 0 0]_unless_another_is_named": {"strain_%": [-1.0, 0.0, 1.0], "stress_GPa": [-4.05, 0.0, 3.74], "volume_change_per_unit_strain": 0.66, "band_gap_eV": [7.277, 7.238, 7.197], "charge_+3": {"direction": ["[0 1 0]", null, "[1 0 0]"], "change_in_formation_energy_meV": [57, 0, -124], "the_same_at_the_conduction_band_meV": [172, 0, -248], "mean_distance_from_N_to_its_1_nearest_O_Å": [1.146, 1.146, 1.146], "mean_distance_from_Al_to_its_4_nearest_O_Å": [1.754, 1.755, 1.757]}}}, "run_times": ["HSE06 relaxation and search for lower states of the perfect supercell, in the DFT code (180 atoms): 38 s on one H200.", "HSE06 relaxation and search for lower states, in the DFT code (180 atoms): 53 s on one H100.", "HSE06 relaxations and searches for lower states under strain of the perfect supercell, in the DFT code, 4 runs (180 atoms): 69 to 143 s each on one H200.", "HSE06 relaxations and searches for lower states under strain, in the DFT code (180 atoms): 310 s on one H100.", "DD-r²SCAN relaxation and search for lower states of the perfect supercell, in the DFT code (180 atoms): 55 s on one H200.", "DD-r²SCAN relaxation and search for lower states, in the DFT code (180 atoms): 77 s on one H100.", "r²SCAN relaxation and search for lower states of the perfect supercell, in the DFT code (180 atoms): 201 s on 16 vCPUs (AMD EPYC).", "r²SCAN relaxation and search for lower states, in the DFT code (180 atoms): 305 s on 16 vCPUs (Intel Xeon 6975P-C)."]}